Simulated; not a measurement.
{"property": "local vibrational modes of a defect", "host": "wurtzite AlN", "formula": "AlN", "defect": "Be on a site of Al paired with C on a site of N", "symbol": "Be_Al–C_N", "charge": "+4", "space_group_of_the_host": "P6_3mc", "series": ["Local modes of C on a site of N paired with another defect, in wurtzite AlN", "Local modes of Be_Al–C_N in wurtzite AlN, by charge", "Local modes of Be_Al–C_N(+4) across hosts"], "method": "Every value is calculated by DFT, and not measured, in the plane-wave PAW program VASP 6.6.1, and is in the meta-GGA r²SCAN unless it's under another method's name. The cell has 160 sites, on the lattice of r²SCAN in our DFT code, with one mean-value k-point, a cutoff of 500 eV and the PAW files Al, Be, C_GW_new and N_GW_new. Its charge has a uniform background, and its forces no correction for that. Each run began with a rough one in PBEsol, from neutral atoms, whose mismatch in charge can set off a BRMIX warning there. The form and spin that it starts from were the lowest at this charge in HSE06, in a search of many sites, shapes and spins in our DFT code, on an earlier build, in which this charge is stable for some Fermi levels. That leaves out states whose carrier spreads into the host's bands. Such a search misses a lower form in about 4% of cases. r²SCAN relaxed that start, and moved each light atom (C#2 and Be#1) by ±0.02 Å along three axes. The other force constants began as the perfect supercell's in r²SCAN, with guessed springs for new bonds. Those that a local mode needs were then calculated, by further moves along it, until at least 95% of it lay along calculated moves. That analysis is by our own code. To compare methods, r²SCAN, the screened hybrid HSE06 and the GGAs PBEsol and RPBE were each set to relax the defect in a cell of 72 sites with one k-point, and to move it there along the highest of those modes, up to three (only the highest of a degenerate set), allowing for a small change in their shape. All keep that one lattice. Each method's own would change its values. There is no dispersion term, spin–orbit coupling, temperature or zero-point expansion of the lattice.", "lab_check": "For modes of heavier atoms, r²SCAN passed a check against 45 measured lines in semiconductors, with none in an oxide. It found no mode for one. Its harmonic values of the rest were 2.0% off on average and 9% at worst, and its changes between defects in one host were 8% off, with the right sign in 269 of the 270 that were over 3%. HSE06 was about 2% off, and PBEsol and RPBE 3 to 4% too low. Over both H and heavier atoms, 45 isotope shifts were 4.6% off. Most of the measured lines were read in abstracts, reviews and tables, and no mode in a gap of the host's bands was among them.", "known_error": "Most defects' modes in such crystals differ by under 3% between this cell and a smaller one. But among those for which the smaller was given up, as here, they differed by up to 15%, and no cell larger than this one was tried. Harder PAW files at 950 eV changed 115 defects' modes by 0.5% on average and 7% at most. Moving every atom changed three defects' by at most 0.2%. A mode near a band's edge can count as local in one cell and not in another, and one can be missed if it's weakly localised, above all in a gap, or if it lies mostly on a displaced neighbour. Under 1,000 cm⁻¹ HSE06's values, which come from its forces, are now and then rough. ", "definitions": "A local mode here lies outside the perfect crystal's phonon bands (over 1% above their top, or in a gap and 2.5% clear of them), and has at least 30% of its kinetic energy on the light atoms and their neighbours. The defect's other atoms may have modes of their own, which are given apart, and only where they were calculated and lie over 2% above the bands. The point group is that of the atoms within about 3 Å of the defect, to 0.05 Å. Modes that it makes degenerate are given as one, at their mean, since the cell's shape and its k-points can split them, and can lower the point group too. Wavenumbers are harmonic unless they're called anharmonic, and are for each element's commonest isotope. Whether a mode shows in infrared absorption or Raman scattering isn't calculated. A light atom's force constants and own wavenumbers are with every other atom held, along its three principal axes, and aren't lines of a spectrum. Its quartiles are those of the wavenumbers among which its kinetic energy along that axis is shared once all atoms move. Inside the host's bands these are rough, since they rest mostly on the perfect crystal's force constants, and are no sharp lines. A small v is a vacancy.", "notes": ["A smaller cell, of 72 sites, was tried first and given up. A light atom's bond came out 5.7% off the search's.", "HSE06 has no value for a mode that may mix strongly with others in that method, or that it found unstable.", "PBEsol has no value for a mode that may mix strongly with others in that method, or that it found unstable.", "RPBE has no value for a mode that may mix strongly with others in that method, or that it found unstable."], "structure_in_r²SCAN": {"shape": "One Be lies 0.56 Å from a 4-fold site of Al, with 2 N at 1.60 to 1.65 Å and 1 C at 1.75 Å. One C lies between the sites, with 2 N at 1.37 to 1.42 Å, 1 Be at 1.75 Å and 1 Al at 2.27 Å. A 4-fold site of N is empty, 2.15 Å from the Be and 1.92 Å from the C. Those two atoms are 1.75 Å apart. Of the host's other atoms, these have drawn together: Al–N from 3.08 to 2.16 Å and Al–N from 3.08 to 2.14 Å. Of the host's other atoms, these have drawn apart: Al–N from 1.90 to 3.23 Å.", "point_group": "C1", "atoms_Å": {"Be#1": "0.000 0.000 0.000", "C#2": "-0.601 0.802 -1.431", "N#3": "-0.360 2.123 -1.153", "N#4": "-0.428 0.455 -2.802", "N#5": "-0.269 0.278 1.553", "N#6": "1.299 -0.613 -0.814", "Al#7": "-0.293 2.342 -3.074", "Al#8": "-0.262 0.362 -6.021"}, "largest_force_left_eV/Å": 0.01}, "electrons_in_r²SCAN": {"net_spin_μB": 0, "least_gap_within_one_spin_at_the_k_point_eV": 2.46, "energies_of_other_net_spins_above_it_unrelaxed_with_72_sites_and_one_k_point_eV": {"2 μB": 2.0}}, "top_of_the_host's_phonon_bands_in_r²SCAN": "898 cm⁻¹, from the force constants of a perfect cell of 160 sites. Those lack the long-range field of the longest longitudinal optical waves, which may lie higher, or in a gap. Without that field a gap among the optical bands can also close, and a mode in it then isn't listed.", "local_modes": [{"r²SCAN_wavenumber_cm⁻¹": 1190, "degeneracy": 1, "lies": "32% above the host's phonon bands", "motion": "It mainly stretches N#3–C#2.", "shares_of_its_kinetic_energy": {"C#2": 0.54, "N#3": 0.34, "Be#1": 0.06, "N#4": 0.03}, "moves_for_a_longest_of_1": {"Be#1": "-0.02 0.02 -0.38", "C#2": "-0.23 -0.92 0.33", "N#3": "0.14 0.72 0.09", "N#4": "0.06 0.04 -0.21", "N#5": "-0.01 0.04 0.10", "Al#7": "0.00 0.00 -0.05"}, "changes_of_bonds_with_those_moves": {"C#2–N#3": 1.6, "C#2–N#4": 0.31, "Be#1–C#2": -0.94, "C#2–Al#7": 0.93, "Be#1–N#5": 0.47, "Be#1–N#6": -0.18}, "direction_of_C#2's_move": "71° from the c axis", "isotopes_in_r²SCAN": [{"change": "¹³C in place of ¹²C at C#2", "wavenumber_cm⁻¹": 1165, "shift_cm⁻¹": -24.5}, {"change": "¹⁵N in place of ¹⁴N at N#3", "wavenumber_cm⁻¹": 1176, "shift_cm⁻¹": -13.2}], "by_method_with_72_sites_and_one_k_point_cm⁻¹": {"r²SCAN": 1178, "HSE06": 1233, "PBEsol": 1168, "RPBE": 1149}, "methods'_range_as_%_of_their_mean": 7.1}, {"r²SCAN_wavenumber_cm⁻¹": 1079, "degeneracy": 1, "lies": "20% above the host's phonon bands", "motion": "It's shared by Be#1 and C#2.", "shares_of_its_kinetic_energy": {"C#2": 0.53, "Be#1": 0.15, "N#4": 0.15, "N#3": 0.1, "N#5": 0.02}, "moves_for_a_longest_of_1": {"Be#1": "-0.04 0.14 -0.60", "C#2": "-0.02 0.30 0.95", "N#3": "-0.03 -0.36 -0.18", "N#4": "0.02 -0.07 -0.49", "N#5": "-0.04 0.02 0.18", "Al#7": "0.01 0.07 0.04"}, "changes_of_bonds_with_those_moves": {"C#2–N#3": -0.86, "C#2–N#4": 1.48, "Be#1–C#2": -1.21, "C#2–Al#7": 0.51, "Be#1–N#5": 0.74, "Be#1–N#6": -0.24}, "direction_of_C#2's_move": "18° from the c axis", "isotopes_in_r²SCAN": [{"change": "¹³C in place of ¹²C at C#2", "wavenumber_cm⁻¹": 1058, "shift_cm⁻¹": -21.3}], "by_method_with_72_sites_and_one_k_point_cm⁻¹": {"r²SCAN": 1061, "HSE06": 1110, "PBEsol": 1074, "RPBE": 1052}, "methods'_range_as_%_of_their_mean": 5.4}, {"r²SCAN_wavenumber_cm⁻¹": 984, "degeneracy": 1, "lies": "10% above the host's phonon bands", "shares_of_its_kinetic_energy": {"Be#1": 0.46, "N#5": 0.17, "N#4": 0.1, "C#2": 0.07, "N#6": 0.06}, "moves_for_a_longest_of_1": {"Be#1": "0.35 -0.19 -0.92", "C#2": "0.09 0.03 -0.32", "N#3": "-0.01 -0.13 0.01", "N#4": "0.02 0.10 0.36", "N#5": "-0.14 0.11 0.46", "N#6": "-0.20 0.11 0.17", "Al#7": "-0.01 -0.05 0.01"}, "changes_of_bonds_with_those_moves": {"C#2–N#3": -0.1, "C#2–N#4": -0.69, "Be#1–C#2": -0.29, "C#2–Al#7": -0.31, "Be#1–N#5": 1.47, "Be#1–N#6": -1.08}, "direction_of_Be#1's_move": "24° from the c axis", "isotopes_in_r²SCAN": [{"change": "¹³C in place of ¹²C at C#2", "wavenumber_cm⁻¹": 981, "shift_cm⁻¹": -3.2}], "note": "In a cell of 72 sites with one k-point it changed its shape, or by over 6%, so its value is less sure, and the methods aren't compared on it."}], "light_atoms_in_r²SCAN": [{"atom": "C#2", "neighbours_Å": {"N#3": 1.372, "N#4": 1.425, "Be#1": 1.747, "Al#7": 2.273}, "principal_axes": [{"axis": "0.20 0.77 -0.61", "force_constant_eV/Å²": 40.9, "own_wavenumber_cm⁻¹": 963, "quartiles_cm⁻¹": [550, 1080, 1190]}, {"axis": "0.00 -0.62 -0.78", "force_constant_eV/Å²": 32.2, "own_wavenumber_cm⁻¹": 854, "quartiles_cm⁻¹": [350, 1080, 1080]}, {"axis": "0.98 -0.16 0.12", "force_constant_eV/Å²": 12.5, "own_wavenumber_cm⁻¹": 532, "quartiles_cm⁻¹": [390, 500, 640]}]}, {"atom": "Be#1", "neighbours_Å": {"N#5": 1.6, "N#6": 1.651, "C#2": 1.747}, "principal_axes": [{"axis": "-0.16 0.02 0.99", "force_constant_eV/Å²": 25.7, "own_wavenumber_cm⁻¹": 881, "quartiles_cm⁻¹": [650, 980, 980]}, {"axis": "-0.81 0.57 -0.14", "force_constant_eV/Å²": 14.6, "own_wavenumber_cm⁻¹": 663, "quartiles_cm⁻¹": [480, 680, 760]}, {"axis": "0.57 0.82 0.07", "force_constant_eV/Å²": 7.14, "own_wavenumber_cm⁻¹": 464, "quartiles_cm⁻¹": [400, 450, 480]}]}], "bonds_by_method_with_72_sites_and_one_k_point_Å": {"mean from C#2 to N#3 and N#4": {"r²SCAN": 1.4, "HSE06": 1.39, "PBEsol": 1.397, "RPBE": 1.406}, "mean from Be#1 to N#5 and N#6": {"r²SCAN": 1.677, "HSE06": 1.676, "PBEsol": 1.676, "RPBE": 1.673}}, "host_crystal": {"primitive_cell_Å": ["3.1071 0.0000 0.0000", "-1.5536 2.6908 0.0000", "0.0000 0.0000 4.9789"], "supercell_matrices": {"160 sites": [[-4, 0, 0], [1, -2, 2], [2, 5, 0]], "72 sites": [[-3, -1, -1], [3, 1, -1], [0, -3, 1]]}}, "run_times": ["r²SCAN relaxation, force constants and local modes, in VASP, in the small cell (72 atoms): 3,292 s on 16 vCPUs (Intel Xeon).", "r²SCAN relaxation, force constants and local modes, in VASP, in the main cell (160 atoms): 11,721 s on 16 vCPUs (AMD EPYC).", "r²SCAN relaxation and displacements, in VASP, in the small cell (72 atoms): 1,098 s on 16 vCPUs (AMD EPYC).", "HSE06 relaxation and displacements, in VASP, in the small cell (72 atoms): 1,372 s on 16 vCPUs (AMD EPYC).", "PBEsol relaxation and displacements, in VASP, in the small cell (72 atoms): 306 s on 16 vCPUs (AMD EPYC).", "RPBE relaxation and displacements, in VASP, in the small cell (72 atoms): 352 s on 16 vCPUs (AMD EPYC).", "r²SCAN single point at another spin, in VASP, in the small cell (72 atoms): 172 s on 16 vCPUs (AMD EPYC)."]}